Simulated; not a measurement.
{"series": "Ta clusters on bare CoSi₂(111), ending in a Si–Co–Si trilayer", "what_changes": "the number of atoms", "about": "These values are gathered from the members' own records, and the series may have further members that aren't given here. A pair of members is compared in the methods that have both. The methods disagree on it if two put it in opposite orders, each by more than any stated margin, and it's otherwise too close to tell if one is within that margin. Signs are counted likewise. A percentage is null where the mean size is within the margin. Agreement between methods doesn't show that they're right.", "quantities": [{"quantity": "binding of the last atom, against a lone adatom, in eV", "methods_and_checks": ["Slab DFT in our DFT code, on the lowest flat and heaped clusters that a search with learned potentials and DFT found. Each semilocal method relaxed those, and any hybrid's or VASP's values are single points. A positive binding is a gain. One that breaks or much stretches a bond of the slab counts as reacted, and is used only where no other was found, or where most clusters react. A cluster is heaped if an atom sits on top of others, or stands over 1.2 Å above one and clearly further from the slab, so an upright one counts. Any other is called flat, and can be tilted, puckered or even three-dimensional. Either may be a saddle. This method missed our own marks against measurements. In r²SCAN+rVV10, dimers' binding on metals had a median error of 47% (0.09 eV; always guessing the measured median gives 34%), too strong in 6 of 14, with the right sign in 10 of 11 changes over 0.1 eV. Lone atoms' binding, nearly all on metals, had a median error of 26% (0.53 eV; always guessing the measured median gives 15%), too strong in 21 of 26, with the right sign in 48 of 62 changes over 0.1 eV. Whether the flat cluster of six is the lower gave the observed wetting in 50 of 59 pairs, and wrongly said 'wets' in 9 and 'does not wet' in 0, while guessing that metals alone are wetted gets 50. No nitride, silica or passivated face was among these. The search can miss a form's lowest cluster, and the slab, its mesh or a sheet's cell can be too small. A search of twice the effort from another seed, on 25 random pairs whose surface mostly stays intact, ended over 0.1 eV lower for 8 of 129 structures and as much higher for 1 (by at most 1.2 eV, or 11% of that one's binding against free atoms). It found 6 forms that the first hadn't, and missed 3. With a denser mesh (and a metal one layer thicker) or a wider sheet, the binding per atom of 12 clusters of four against free atoms moved by at most 0.09 eV (2%). Heaped less flat moved by at most 0.11 eV (10% of its mean size), but for one case whose new search missed the lowest heap, by 2.0 eV."], "members": [{"member": "2 atoms", "r²SCAN+rVV10": -2.56, "RPBE": -2.16}, {"member": "6 atoms", "note": "Its own record lists doubts.", "r²SCAN+rVV10": -0.51, "RPBE": -0.35}], "agreement": {"margin": 0.05, "RPBE against r²SCAN+rVV10": {"on_each_member's_sign": {"agree": 2, "disagree": 0}, "on_each_pair's_order": {"agree": 1, "disagree": 0}, "mean_difference": 0.28, "mean_absolute_difference_as_percent_of_the_mean_size": 18.2, "mean_absolute_difference_in_changes_between_members_as_percent_of_their_mean_size": 11.7}}}, {"quantity": "energy per atom over the bulk metal, in eV", "methods_and_checks": ["Slab DFT in our DFT code, on the lowest flat and heaped clusters that a search with learned potentials and DFT found. Each semilocal method relaxed those, and any hybrid's or VASP's values are single points. A positive binding is a gain. One that breaks or much stretches a bond of the slab counts as reacted, and is used only where no other was found, or where most clusters react. A cluster is heaped if an atom sits on top of others, or stands over 1.2 Å above one and clearly further from the slab, so an upright one counts. Any other is called flat, and can be tilted, puckered or even three-dimensional. Either may be a saddle. This method missed our own marks against measurements. In r²SCAN+rVV10, dimers' binding on metals had a median error of 47% (0.09 eV; always guessing the measured median gives 34%), too strong in 6 of 14, with the right sign in 10 of 11 changes over 0.1 eV. Lone atoms' binding, nearly all on metals, had a median error of 26% (0.53 eV; always guessing the measured median gives 15%), too strong in 21 of 26, with the right sign in 48 of 62 changes over 0.1 eV. Whether the flat cluster of six is the lower gave the observed wetting in 50 of 59 pairs, and wrongly said 'wets' in 9 and 'does not wet' in 0, while guessing that metals alone are wetted gets 50. No nitride, silica or passivated face was among these. The search can miss a form's lowest cluster, and the slab, its mesh or a sheet's cell can be too small. A search of twice the effort from another seed, on 25 random pairs whose surface mostly stays intact, ended over 0.1 eV lower for 8 of 129 structures and as much higher for 1 (by at most 1.2 eV, or 11% of that one's binding against free atoms). It found 6 forms that the first hadn't, and missed 3. With a denser mesh (and a metal one layer thicker) or a wider sheet, the binding per atom of 12 clusters of four against free atoms moved by at most 0.09 eV (2%). Heaped less flat moved by at most 0.11 eV (10% of its mean size), but for one case whose new search missed the lowest heap, by 2.0 eV."], "members": [{"member": "2 atoms", "r²SCAN+rVV10": 0.93, "RPBE": 1.05}, {"member": "5 atoms", "note": "Its own record lists doubts.", "r²SCAN+rVV10": 0.63, "RPBE": 0.74}, {"member": "6 atoms", "note": "Its own record lists doubts.", "r²SCAN+rVV10": 0.56, "RPBE": 0.67}], "agreement": {"margin": 0.04, "RPBE against r²SCAN+rVV10": {"on_each_member's_sign": {"agree": 3, "disagree": 0}, "on_each_pair's_order": {"agree": 3, "disagree": 0}, "mean_difference": 0.113, "mean_absolute_difference_as_percent_of_the_mean_size": 16.0, "mean_absolute_difference_in_changes_between_members_as_percent_of_their_mean_size": 2.7}}}]}